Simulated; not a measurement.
{"material": "Fd-3m YRh₂(110) on Immm Na₂PtO₂(011)", "family": "metals on semiconductors and insulators", "design": {"substrate": "Na2PtO2", "film": "YRh2", "fit": 1}, "method": "One abrupt interface between two stoichiometric slabs in vacuum, at 0 K, with the film strained to the substrate. Indices are on the axes of each space group's standard setting. Each crystal was relaxed beforehand in r²SCAN+rVV10 in VASP. The learned potential PET-MAD ranked its faces and endings, and with D3 chose the arrangement, and but for magnetic metals and some other magnets set the film's thinning and inner displacements and each slab's far face, which DFT holds as they are. r²SCAN+rVV10 in our DFT code (PAW, 480 eV, dipole correction) relaxed up to 6 Å on each side of the interface, and the same atoms of each slab alone, for up to three pairs of endings. The values are those of the pair with the highest work of separation less the cost of its two cuts, which is the potential's less what the bare slabs gain in DFT. Band edges are those of the unstrained bulk crystals in HSE06, plus any spin–orbit shift from r²SCAN in VASP, lined up by the atoms' potentials in each slab's middle, and followed to the interface along any field there.", "check_against_measurements": {"summary": "The barriers were compared with published measurements on 249 pairs, whatever face was measured and with a pair's two barriers related by its measured gap, and were 0.45 eV off for electrons and 0.53 for holes (root mean square), with the largest misses on wide gaps. Their differences between two substrates under one metal beat predicting none, though for electrons only narrowly without the gaps of over 5 eV, but those between two metals on one substrate didn't: they were 0.44 eV off against 0.38, though 70% of those measured at 0.2 eV or more had the right sign. The works were compared with those of 62 pairs, mostly from liquid drops on ceramics or glass and then raised by 28% (the median by which the solid metals' calculated surface energies exceed their liquids' measured surface tensions), and were 0.76 J/m² too high on average, most of all on nitrides, SiC and diamond, and their differences were worse than predicting none (1.04 against 0.54 J/m²). The dipole is unchecked. Where two metals' barriers were calculated to differ by 0.65 eV or more, the measured difference was typically a third of that, so a ranking of metals is the calculation's, and may not hold in real contacts. The 25 electron barriers that were calculated at 0.6 eV or less, with 1.5 eV or more for holes, were 0.5 eV too low on average. About a fifth of the library was added after this comparison: most of its magnets, ordered alloys and semimetals, every crystal of over 24 atoms, and those with Pr, Nd or a noble gas. Eleven electron barriers with those metals, seven of them Cr's, were then 0.77 eV off, or 0.43 without Cr on BN, which was 2.2 eV too low. Three more were stopped unfinished.", "properties": {"electron barrier": {"bar": "missed, with an error in a change of substrate of 0.63 eV, against a bar of 0.40 and 1.31 for predicting no change", "least_change_taken_as_resolved": "0.65 eV"}, "hole barrier": {"bar": "missed, with an error in a change of substrate of 0.80 eV, against a bar of 0.40 and 1.71 for predicting no change", "least_change_taken_as_resolved": "0.8 eV"}}, "failed": {"a barrier's change between two metals on one substrate": "an error of 0.44 eV, against a bar of 0.40 and 0.38 for predicting no change", "work of separation": "an error in a change of 1.04 J/m², against a bar of 0.45 and 0.54 for predicting no change"}}, "known_limit": "Against measurements of liquid metals on crystals with a gap, this method's works of separation did worse than predicting no change. They are those of ideal, clean faces, and can be many times the measured ones, above all on diamond, SiC and nitrides. Our DFT code often warns that a k-mesh, which is shifted off Γ, lacks the crystal's symmetry. For 107 bulk crystals with that warning, the HSE06 gaps were within 0.1 eV of VASP's. Its effect on the slabs is untested.", "warnings": ["Nothing tests how far the two crystals would react in time, or whether this interface could be grown. Other faces, endings or oxygen contents can give very different values."], "substrate": {"formula": "Na2PtO2", "space_group": "Immm", "lattice_lengths_A": [3.136, 4.539, 9.351], "face": "(011)", "cells_in_the_ending": 1, "outer_planes_before_relaxing": "Na, O at 0.7 Å, Pt at 1.3 Å, O at 1.9 Å", "on_the_relaxed_bare_face": "each element's outermost atom lies at a depth of 0.0 Å for Na, 0.6 Å for O and 1.2 Å for Pt", "hse06_gap_eV": 3.19, "r2scan_rvv10_gap_without_spin_orbit_coupling_eV": 1.97, "spin_orbit_coupling_included": true, "bare_ionisation_energy_eV": 3.05, "bare_electron_affinity_eV": -0.14}, "film": {"formula": "YRh2", "space_group": "Fd-3m", "lattice_lengths_A": [7.482, 7.482, 7.482], "face": "(110)", "cells_in_the_ending": 1, "outer_planes_before_relaxing": "Rh, Y₂Rh₂ at 1.3 Å, Rh₂ at 2.6 Å (the cut goes through a plane of Rh₂, and leaves it partly filled, with Rh)", "on_the_relaxed_bare_face": "each element's outermost atom lies at a depth of 0.0 Å for Rh and 1.0 Å for Y", "note": "The lattice lengths are the unstrained crystal's, and the bare levels the strained film's.", "bare_work_function_eV": 4.0}, "fit": "2 cells of YRh₂(110) on 5 of Na₂PtO₂(011), with [1-12] along [51-1], in 81.5 Å² and 185 atoms; the film is strained by +4.8% and −1.8% in the plane and −1.6% along its normal", "values": {"electron_barrier_eV": 1.36, "hole_barrier_eV": 1.82, "work_of_separation_J_per_m2": 1.26, "shortest_distance_across_A": 2.16, "interface_dipole_eV": 2.77}, "standard_errors": {}, "definitions": {"electron_barrier_eV": "The substrate's conduction edge less the Fermi level.", "hole_barrier_eV": "The Fermi level less the substrate's valence edge.", "work_of_separation_J_per_m2": "The energy to part the interface into two relaxed slabs, with the film still strained.", "shortest_distance_across_A": "The shortest distance between an atom of the substrate and one of the film.", "interface_dipole_eV": "How far joining raises the film's levels against the substrate's, from where a common vacuum level puts them."}, "search": ["the learned potential PET-MAD, with D3's dispersion, relaxed 30 placings of 3 pairs of endings, and has a work of separation of 1.51 J/m² for this one", "Na₂PtO₂ ends, before relaxing and in one cell of its face, in Na, O at 0.7 Å, Pt at 1.3 Å, O at 1.9 Å", "YRh₂ ends, before relaxing and in one cell of its face, in Rh, Y₂Rh₂ at 1.3 Å, Rh₂ at 2.6 Å (the cut goes through a plane of Rh₂, and leaves it partly filled, with Rh)"], "other_endings": ["in the same DFT with YRh₂ ending in Rh₂, Y₂Rh₂ at 1.3 Å, Rh₂ at 2.6 Å, which ranks 0.18 J/m² behind: electron barrier 1.56 eV, hole barrier 1.63 eV, dipole +2.79 eV and work of separation 1.09 J/m², with a bare work function of 4.21 eV for YRh₂ and Rh–O nearest across (its joined cell's furthest atom, of Y, moved 0.83 Å)", "in the same DFT with YRh₂ ending in Y₂Rh₂, Rh₂ at 1.3 Å, Y₂Rh₂ at 2.6 Å, which ranks 0.34 J/m² behind: electron barrier 1.36 eV, hole barrier 1.83 eV, dipole +2.31 eV and work of separation 0.95 J/m², with a bare work function of 3.54 eV for YRh₂ and Y–O nearest across (its joined cell's furthest atom, of Y, moved 1.17 Å)"], "bonding": "shortest distance across 2.16 Å (Rh–O, the film's atom first); contacts within 1.17 times their covalent radii and 0.7 Å of both atoms' shortest: Rh–O 2.5 per nm² at 2.16–2.19 Å, Y–O 2.5 per nm² at 2.32–2.39 Å, Rh–Pt 1.2 per nm² at 2.83 Å, Rh–Na 8.6 per nm² at 2.91–3.51 Å, Y–Na 3.7 per nm² at 3.02–3.28 Å", "structure": {"cell_A": [[-7.84, -5.197, 0.0], [7.84, -5.197, 0.0], [0.0, 0.0, 46.08]], "symbols": "Na O Pt O Na Na O Pt O Na Na O Pt O Na Na O Pt O Na Na O Pt O Na Na O Pt O Na Na O Pt O Na Na O Pt O Na Na O Pt O Na Na O Pt O Na Na O Pt O Na Na O Pt O Na Na O Pt O Na Na O Pt O Na Na O Pt O Na Na O Pt O Na Na O Pt O Na Na O Pt O Na Na O Pt O Na Na O Pt O Na Na O Pt O Na Na O Pt O Na Na O Pt O Na Na O Pt O Na Na O Pt O Na Rh Y Y Rh Rh Rh Rh Y Y Rh Rh Rh Rh Y Y Rh Rh Rh Rh Y Y Rh Rh Rh Rh Y Y Rh Rh Rh Rh Y Y Rh Rh Rh Rh Y Y Rh Rh Rh Rh Y Y Rh Rh Rh Rh Y Y Rh Rh Rh Rh Y Y Rh Rh Rh", "substrate_atoms": 125, "positions_from_the_learned_potential_A": [[-3.14, -5.18, 6.64], [-4.71, -3.69, 7.26], [-3.14, -2.52, 7.86], [3.13, -6.53, 8.45], [-4.71, -4.96, 9.21], [3.13, -7.19, 10.63], [4.7, -5.64, 11.38], [-3.14, -4.45, 11.96], [-4.7, -3.26, 12.53], [4.7, -6.92, 13.28], [-4.7, -3.96, 14.72], [-3.14, -2.42, 15.46], [3.14, -6.43, 16.04], [4.7, -5.24, 16.62], [-3.14, -3.7, 17.36], [4.7, -5.94, 18.8], [-3.14, -4.41, 19.54], [-4.7, -3.22, 20.12], [4.7, -7.23, 20.69], [3.15, -5.69, 21.38], [-3.11, -2.74, 22.84], [3.1, -6.35, 23.5], [-4.73, -5.21, 24.35], [-3.15, -3.97, 24.83], [3.1, -7.61, 25.29], [0.0, -5.18, 6.64], [-1.57, -3.69, 7.26], [-0.0, -2.52, 7.86], [-1.57, -1.33, 8.45], [-1.58, -4.96, 9.21], [-1.57, -1.99, 10.63], [-0.0, -0.44, 11.38], [0.0, -4.45, 11.96], [-1.57, -3.26, 12.53], [-0.0, -1.72, 13.28], [-1.57, -3.96, 14.72], [-0.0, -2.42, 15.46], [-1.57, -1.23, 16.04], [0.0, -0.04, 16.62], [-0.0, -3.7, 17.36], [0.0, -0.74, 18.8], [0.0, -4.41, 19.54], [-1.57, -3.22, 20.12], [0.0, -2.04, 20.72], [6.27, -5.69, 21.4], [-0.0, -2.78, 22.92], [-1.54, -1.17, 23.54], [-1.56, -5.18, 24.33], [0.06, -4.12, 25.17], [-1.58, -2.34, 25.57], [3.14, -5.18, 6.64], [1.57, -3.69, 7.26], [3.13, -2.52, 7.86], [1.56, -1.33, 8.45], [1.56, -4.96, 9.21], [1.57, -1.99, 10.63], [-4.7, -5.64, 11.38], [3.14, -4.45, 11.96], [1.57, -3.26, 12.53], [-4.7, -6.92, 13.28], [1.57, -3.96, 14.72], [3.14, -2.42, 15.46], [1.57, -1.23, 16.04], [-4.7, -5.24, 16.62], [3.14, -3.7, 17.36], [-4.7, -5.94, 18.8], [3.14, -4.41, 19.54], [1.57, -3.22, 20.12], [-4.7, -7.22, 20.7], [-6.29, -5.71, 21.44], [3.17, -2.72, 22.87], [1.59, -1.18, 23.67], [1.59, -5.24, 24.31], [3.18, -4.03, 24.8], [1.57, -2.42, 25.45], [-6.27, -5.18, 6.64], [-0.0, -8.88, 7.26], [1.57, -7.71, 7.86], [-0.0, -6.53, 8.45], [-0.01, -10.16, 9.21], [-0.0, -7.19, 10.63], [1.57, -5.64, 11.38], [-6.27, -4.45, 11.96], [0.0, -8.45, 12.53], [1.57, -6.92, 13.28], [0.0, -9.16, 14.72], [1.57, -7.62, 15.46], [0.0, -6.43, 16.04], [1.57, -5.24, 16.62], [1.57, -8.9, 17.36], [1.57, -5.94, 18.8], [-6.27, -4.41, 19.54], [0.0, -8.41, 20.12], [1.56, -7.23, 20.72], [0.01, -5.69, 21.46], [1.5, -7.98, 22.9], [-0.0, -6.38, 23.73], [-0.02, -0.04, 24.31], [1.5, -9.33, 25.2], [-0.15, -7.67, 25.63], [6.27, -5.18, 6.64], [4.7, -3.69, 7.26], [-1.57, -7.71, 7.86], [-3.14, -6.53, 8.45], [4.7, -4.96, 9.21], [-3.14, -7.19, 10.63], [-1.57, -5.64, 11.38], [6.27, -4.45, 11.96], [4.7, -3.26, 12.53], [-1.57, -6.92, 13.28], [4.7, -3.96, 14.72], [-1.57, -7.62, 15.46], [-3.14, -6.43, 16.04], [-1.57, -5.24, 16.62], [-1.57, -8.9, 17.36], [-1.57, -5.94, 18.8], [6.27, -4.41, 19.54], [4.7, -3.22, 20.12], [-1.57, -7.22, 20.69], [-3.13, -5.67, 21.39], [-1.57, -7.88, 22.84], [-3.14, -6.25, 23.57], [4.72, -5.19, 24.11], [-1.58, -9.2, 24.68], [-2.97, -7.59, 25.46], [-3.86, -4.82, 39.44], [-6.56, -4.82, 38.3], [-4.33, -7.42, 38.48], [-1.65, -6.12, 38.15], [-1.65, -3.52, 38.15], [0.38, -2.22, 37.18], [-3.59, -4.82, 36.95], [-2.65, -7.42, 35.7], [-0.66, -4.82, 35.71], [2.28, -8.71, 35.77], [-5.56, -6.13, 35.78], [-3.65, -4.82, 34.4], [0.3, -2.22, 34.51], [-6.56, -4.81, 33.13], [3.24, -2.22, 33.13], [-1.66, -6.11, 33.13], [-1.66, -3.52, 33.13], [0.28, -2.23, 31.8], [-3.59, -4.82, 31.82], [-2.57, -7.4, 30.62], [-0.56, -4.82, 30.47], [2.24, -8.72, 30.54], [-5.61, -6.11, 30.59], [-3.79, -4.84, 29.23], [0.42, -2.22, 29.01], [-6.63, -4.76, 27.48], [3.24, -2.32, 28.21], [-1.77, -6.14, 28.09], [-1.76, -3.46, 28.23], [-3.53, -4.72, 26.76], [3.98, -4.82, 39.44], [1.28, -4.82, 38.3], [3.51, -7.42, 38.48], [6.19, -6.12, 38.15], [-1.65, -8.72, 38.15], [0.38, -7.42, 37.18], [4.25, -4.82, 36.95], [-2.65, -2.22, 35.7], [7.18, -4.82, 35.71], [2.28, -3.51, 35.77], [2.28, -6.13, 35.78], [4.19, -4.82, 34.4], [0.3, -7.41, 34.51], [1.28, -4.81, 33.13], [3.24, -7.41, 33.13], [6.18, -6.11, 33.13], [-1.66, -8.71, 33.13], [0.28, -7.41, 31.79], [4.24, -4.81, 31.85], [-2.58, -2.22, 30.66], [-0.56, -10.01, 30.45], [2.26, -3.53, 30.6], [2.26, -6.1, 30.6], [4.25, -4.81, 29.31], [0.38, -7.41, 29.03], [0.7, -4.79, 27.3], [3.26, -7.23, 28.23], [6.19, -6.09, 28.13], [-1.69, -8.71, 28.1], [3.7, -4.75, 26.75]], "relaxed_positions_A": [[-3.14, -5.18, 6.64], [-4.71, -3.69, 7.26], [-3.14, -2.52, 7.86], [3.13, -6.53, 8.45], [-4.71, -4.96, 9.21], [3.13, -7.19, 10.63], [4.7, -5.64, 11.38], [-3.14, -4.45, 11.96], [-4.7, -3.26, 12.53], [4.7, -6.92, 13.28], [-4.7, -3.96, 14.72], [-3.14, -2.42, 15.46], [3.14, -6.43, 16.04], [4.7, -5.24, 16.62], [-3.14, -3.7, 17.36], [4.7, -5.94, 18.8], [-3.14, -4.41, 19.54], [-4.7, -3.22, 20.12], [4.7, -7.23, 20.68], [3.14, -5.68, 21.4], [-3.13, -2.75, 22.85], [3.08, -6.37, 23.51], [-4.74, -5.21, 24.31], [-3.17, -3.98, 24.84], [3.07, -7.61, 25.31], [0.0, -5.18, 6.64], [-1.57, -3.69, 7.26], [-0.0, -2.52, 7.86], [-1.57, -1.33, 8.45], [-1.58, -4.96, 9.21], [-1.57, -1.99, 10.63], [0.0, -0.44, 11.38], [0.0, -4.45, 11.96], [-1.57, -3.26, 12.53], [0.0, -1.72, 13.28], [-1.57, -3.96, 14.72], [0.0, -2.42, 15.46], [-1.57, -1.23, 16.04], [0.0, -0.04, 16.62], [0.0, -3.7, 17.36], [0.0, -0.74, 18.8], [0.0, -4.41, 19.54], [-1.57, -3.22, 20.12], [0.0, -2.04, 20.72], [6.27, -5.68, 21.42], [-0.01, -2.8, 22.94], [-1.55, -1.2, 23.54], [-1.58, -5.18, 24.32], [0.04, -4.13, 25.15], [-1.61, -2.34, 25.6], [3.14, -5.18, 6.64], [1.57, -3.69, 7.26], [3.13, -2.52, 7.86], [1.56, -1.33, 8.45], [1.56, -4.96, 9.21], [1.57, -1.99, 10.63], [-4.7, -5.64, 11.38], [3.14, -4.45, 11.96], [1.57, -3.26, 12.53], [-4.7, -6.92, 13.28], [1.57, -3.96, 14.72], [3.14, -2.42, 15.46], [1.57, -1.23, 16.04], [-4.7, -5.24, 16.62], [3.14, -3.7, 17.36], [-4.7, -5.94, 18.8], [3.14, -4.41, 19.54], [1.57, -3.22, 20.12], [-4.7, -7.23, 20.7], [-6.29, -5.7, 21.47], [3.17, -2.75, 22.88], [1.58, -1.21, 23.67], [1.58, -5.24, 24.29], [3.17, -4.07, 24.82], [1.59, -2.44, 25.47], [-6.27, -5.18, 6.64], [-0.0, -8.88, 7.26], [1.57, -7.71, 7.86], [-0.0, -6.53, 8.45], [-0.01, -10.16, 9.21], [-0.0, -7.19, 10.63], [1.57, -5.64, 11.38], [-6.27, -4.45, 11.96], [0.0, -8.45, 12.53], [1.57, -6.92, 13.28], [0.0, -9.16, 14.72], [1.57, -7.62, 15.46], [0.0, -6.43, 16.04], [1.57, -5.24, 16.62], [1.57, -8.9, 17.36], [1.57, -5.94, 18.8], [-6.27, -4.41, 19.54], [0.0, -8.41, 20.12], [1.56, -7.24, 20.71], [0.01, -5.68, 21.49], [1.49, -8.0, 22.92], [-0.02, -6.4, 23.75], [-0.03, -0.04, 24.25], [1.49, -9.37, 25.18], [-0.19, -7.71, 25.66], [6.27, -5.18, 6.64], [4.7, -3.69, 7.26], [-1.57, -7.71, 7.86], [-3.14, -6.53, 8.45], [4.7, -4.96, 9.21], [-3.14, -7.19, 10.63], [-1.57, -5.64, 11.38], [6.27, -4.45, 11.96], [4.7, -3.26, 12.53], [-1.57, -6.92, 13.28], [4.7, -3.96, 14.72], [-1.57, -7.62, 15.46], [-3.14, -6.43, 16.04], [-1.57, -5.24, 16.62], [-1.57, -8.9, 17.36], [-1.57, -5.94, 18.8], [6.27, -4.41, 19.54], [4.7, -3.22, 20.12], [-1.57, -7.22, 20.69], [-3.14, -5.67, 21.41], [-1.59, -7.89, 22.85], [-3.15, -6.26, 23.58], [4.71, -5.21, 24.1], [-1.59, -9.22, 24.65], [-2.98, -7.61, 25.5], [-3.84, -4.83, 39.52], [-6.53, -4.83, 38.37], [-4.3, -7.43, 38.55], [-1.62, -6.13, 38.22], [-1.62, -3.54, 38.22], [0.41, -2.24, 37.25], [-3.57, -4.84, 37.02], [-2.62, -7.43, 35.77], [-0.64, -4.83, 35.78], [2.3, -8.72, 35.84], [-5.53, -6.15, 35.85], [-3.62, -4.83, 34.47], [0.32, -2.23, 34.58], [-6.54, -4.83, 33.21], [3.26, -2.23, 33.21], [-1.64, -6.13, 33.21], [-1.64, -3.53, 33.21], [0.31, -2.25, 31.89], [-3.57, -4.81, 31.91], [-2.51, -7.41, 30.69], [-0.5, -4.83, 30.5], [2.28, -8.74, 30.62], [-5.56, -6.12, 30.7], [-3.71, -4.86, 29.36], [0.41, -2.2, 29.14], [-6.53, -4.73, 27.49], [3.21, -2.33, 28.33], [-1.74, -6.12, 28.11], [-1.78, -3.45, 28.29], [-3.59, -4.66, 26.84], [4.0, -4.83, 39.52], [1.31, -4.83, 38.37], [3.54, -7.43, 38.55], [6.22, -6.13, 38.22], [-1.62, -8.74, 38.22], [0.41, -7.43, 37.25], [4.27, -4.84, 37.02], [-2.62, -2.24, 35.77], [7.2, -4.83, 35.78], [2.3, -3.53, 35.84], [2.31, -6.15, 35.85], [4.22, -4.83, 34.47], [0.32, -7.43, 34.58], [1.3, -4.83, 33.21], [3.26, -7.43, 33.21], [6.2, -6.13, 33.21], [-1.64, -8.73, 33.21], [0.32, -7.42, 31.89], [4.27, -4.82, 31.95], [-2.53, -2.23, 30.71], [-0.48, -10.02, 30.48], [2.3, -3.55, 30.69], [2.29, -6.11, 30.71], [4.33, -4.84, 29.44], [0.39, -7.43, 29.11], [0.65, -4.75, 27.3], [3.23, -7.17, 28.29], [6.24, -6.06, 28.14], [-1.72, -8.69, 28.2], [3.6, -4.68, 26.87]], "largest_force_eV_per_A": 0.059}, "run_times": ["structure search with the learned potential PET-MAD and D3 (185 atoms): 531 s on 16 vCPUs (AMD EPYC).", "r²SCAN+rVV10 potentials and edges of a bulk crystal in our DFT code (5 atoms): 5 s on 16 vCPUs (AMD EPYC).", "HSE06 band edges of a bulk crystal in our DFT code (5 atoms): 7 s on 16 vCPUs (AMD EPYC).", "r²SCAN+rVV10 relaxation of a slab in our DFT code, 7 runs (60 to 185 atoms): 92 to 1,934 s each on 16 vCPUs (Intel Xeon).", "r²SCAN+rVV10 single point of a slab in our DFT code, 3 runs (185 atoms): 235 to 361 s each on 60 vCPUs (Intel Xeon).", "r²SCAN+rVV10 single point of a slab in our DFT code, 4 runs (60 to 125 atoms): 69 to 204 s each on 16 vCPUs (AMD EPYC, Intel Xeon)."]}